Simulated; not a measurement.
{"series": "Guests on sites of Mo at the stacking fault on (1 1 0), with a shift of 1/4[1 -1 1] in C11b MoSi2", "what_changes": "the guest", "about": "These values are gathered from the members' own records, and the series may have further members that aren't given here. A pair of members is compared in the methods that have both. The methods disagree on it if two put it in opposite orders, each by more than any stated margin, and it's otherwise too close to tell if one is within that margin. Signs are counted likewise. A percentage is null where the mean size is within the margin. Agreement between methods doesn't show that they're right.", "quantities": [{"quantity": "the segregation energy on the site nearest the fault's middle, in eV", "methods_and_checks": ["Each energy is against a site far from the fault, and is negative where the fault binds the guest. r²SCAN relaxed a member in our DFT code, with plane waves and PAW, and any other functional is a single point on that structure, scaled to its own volume but for HSE06 and TASK. These segregation energies haven't been checked against measurements."], "members": [{"member": "a vacancy of Mo", "r2SCAN": 0.317, "PBEsol": 0.316, "RPBE": 0.257}, {"member": "Mg on a site of Mo", "r2SCAN": 0.225, "PBEsol": 0.25, "RPBE": 0.227}, {"member": "Al on a site of Mo", "r2SCAN": -0.184, "PBEsol": -0.104, "RPBE": -0.12}, {"member": "Si on a site of Mo", "note": "The guest lies 0.45 Å off its site at the reference, and not every direction was tried at each site. ", "r2SCAN": -0.552, "PBEsol": -0.464, "RPBE": -0.448}, {"member": "Sc on a site of Mo", "r2SCAN": -0.514, "PBEsol": -0.437, "RPBE": -0.423}, {"member": "Ti on a site of Mo", "r2SCAN": -0.307, "PBEsol": -0.26, "RPBE": -0.254}, {"member": "V on a site of Mo", "r2SCAN": -0.12, "PBEsol": -0.121, "RPBE": -0.111}, {"member": "Cr on a site of Mo", "r2SCAN": -0.122, "PBEsol": -0.135, "RPBE": -0.124}, {"member": "Mn on a site of Mo", "note": "The guest's moment differs by over 1 μB between sites, so their energies are of unlike magnetic states. In PBEsol the largest moments at the main sites are 0.52, 0 and 0.8 μB, unlike r²SCAN's, so its energies are of another magnetic state.", "r2SCAN": -0.077, "PBEsol": -0.211, "RPBE": -0.178}, {"member": "Fe on a site of Mo", "note": "In PBEsol the largest moments at the main sites are 1.26, 0 and 1.38 μB, unlike r²SCAN's, so its energies are of another magnetic state.", "r2SCAN": 0.296, "PBEsol": 0.082, "RPBE": 0.151}, {"member": "Co on a site of Mo", "note": "In PBEsol the largest moments at the main sites are 0.4, 0 and 0.57 μB, unlike r²SCAN's, so its energies are of another magnetic state. In RPBE the largest moments at the main sites are 0.72, 0 and 0.83 μB, unlike r²SCAN's, so its energies are of another magnetic state.", "r2SCAN": 0.324, "PBEsol": 0.191, "RPBE": 0.195}, {"member": "Ni on a site of Mo", "r2SCAN": 0.545, "PBEsol": 0.531, "RPBE": 0.501}, {"member": "Cu on a site of Mo", "r2SCAN": 0.683, "PBEsol": 0.651, "RPBE": 0.616}, {"member": "Ga on a site of Mo", "r2SCAN": 0.087, "PBEsol": 0.124, "RPBE": 0.119, "r2SCAN in VASP": 0.078}, {"member": "Ge on a site of Mo", "r2SCAN": -0.223, "PBEsol": -0.147, "RPBE": -0.118}, {"member": "Zr on a site of Mo", "r2SCAN": -0.212, "PBEsol": -0.166, "RPBE": -0.165}, {"member": "Nb on a site of Mo", "r2SCAN": -0.005, "PBEsol": -0.006, "RPBE": -0.003}, {"member": "Ru on a site of Mo", "r2SCAN": -0.108, "PBEsol": -0.071, "RPBE": -0.088}, {"member": "Pd on a site of Mo", "r2SCAN": 0.541, "PBEsol": 0.549, "RPBE": 0.523}, {"member": "Hf on a site of Mo", "r2SCAN": -0.238, "PBEsol": -0.182, "RPBE": -0.183}, {"member": "Ta on a site of Mo", "r2SCAN": 0.014, "PBEsol": 0.016, "RPBE": 0.021}, {"member": "W on a site of Mo", "r2SCAN": 0.065, "PBEsol": 0.064, "RPBE": 0.066}, {"member": "Pt on a site of Mo", "r2SCAN": 0.4, "PBEsol": 0.434, "RPBE": 0.415}], "agreement": {"margin": 0.01, "all methods": {"on_each_member's_sign": {"agree": 22, "disagree": 0, "too_close_to_tell": 1}, "on_each_pair's_order": {"agree": 234, "disagree": 13, "too_close_to_tell": 6}}, "PBEsol against r2SCAN": {"on_each_member's_sign": {"agree": 22, "disagree": 0, "too_close_to_tell": 1}, "on_each_pair's_order": {"agree": 237, "disagree": 13, "too_close_to_tell": 3}, "mean_difference": 0.003, "mean_absolute_difference_as_percent_of_the_mean_size": 18.8, "mean_absolute_difference_in_changes_between_members_as_percent_of_their_mean_size": 19.8}, "RPBE against r2SCAN": {"on_each_member's_sign": {"agree": 22, "disagree": 0, "too_close_to_tell": 1}, "on_each_pair's_order": {"agree": 235, "disagree": 9, "too_close_to_tell": 9}, "mean_difference": 0.00178, "mean_absolute_difference_as_percent_of_the_mean_size": 19.0, "mean_absolute_difference_in_changes_between_members_as_percent_of_their_mean_size": 20.1}}}, {"quantity": "the segregation energy on the next site, 3.4 Å from the fault's middle, in eV", "methods_and_checks": ["Each energy is against a site far from the fault, and is negative where the fault binds the guest. r²SCAN relaxed a member in our DFT code, with plane waves and PAW, and any other functional is a single point on that structure, scaled to its own volume but for HSE06 and TASK. These segregation energies haven't been checked against measurements."], "members": [{"member": "a vacancy of Mo", "r2SCAN": -0.33, "PBEsol": -0.29, "RPBE": -0.293}, {"member": "Mg on a site of Mo", "r2SCAN": -0.171, "PBEsol": -0.136, "RPBE": -0.146}, {"member": "Al on a site of Mo", "r2SCAN": -0.165, "PBEsol": -0.134, "RPBE": -0.148}, {"member": "Si on a site of Mo", "note": "The guest lies 0.45 Å off its site at the reference, and not every direction was tried at each site. ", "r2SCAN": -0.394, "PBEsol": -0.337, "RPBE": -0.36}, {"member": "Sc on a site of Mo", "r2SCAN": -0.336, "PBEsol": -0.308, "RPBE": -0.301}, {"member": "Ti on a site of Mo", "r2SCAN": -0.202, "PBEsol": -0.185, "RPBE": -0.184}, {"member": "V on a site of Mo", "r2SCAN": -0.064, "PBEsol": -0.063, "RPBE": -0.064}, {"member": "Cr on a site of Mo", "r2SCAN": -0.015, "PBEsol": -0.007, "RPBE": -0.011}, {"member": "Mn on a site of Mo", "note": "The guest's moment differs by over 1 μB between sites, so their energies are of unlike magnetic states. In PBEsol the largest moments at the main sites are 0.52, 0 and 0.8 μB, unlike r²SCAN's, so its energies are of another magnetic state.", "r2SCAN": 0.001, "PBEsol": 0.047, "RPBE": 0.022}, {"member": "Fe on a site of Mo", "note": "In PBEsol the largest moments at the main sites are 1.26, 0 and 1.38 μB, unlike r²SCAN's, so its energies are of another magnetic state.", "r2SCAN": -0.038, "PBEsol": 0.005, "RPBE": -0.014}, {"member": "Co on a site of Mo", "note": "In PBEsol the largest moments at the main sites are 0.4, 0 and 0.57 μB, unlike r²SCAN's, so its energies are of another magnetic state. In RPBE the largest moments at the main sites are 0.72, 0 and 0.83 μB, unlike r²SCAN's, so its energies are of another magnetic state.", "r2SCAN": -0.024, "PBEsol": 0.023, "RPBE": 0.003}, {"member": "Ni on a site of Mo", "r2SCAN": -0.191, "PBEsol": -0.159, "RPBE": -0.159}, {"member": "Cu on a site of Mo", "r2SCAN": -0.183, "PBEsol": -0.149, "RPBE": -0.151}, {"member": "Ga on a site of Mo", "r2SCAN": -0.205, "PBEsol": -0.169, "RPBE": -0.18, "r2SCAN in VASP": -0.207}, {"member": "Ge on a site of Mo", "r2SCAN": -0.348, "PBEsol": -0.281, "RPBE": -0.28}, {"member": "Zr on a site of Mo", "r2SCAN": -0.26, "PBEsol": -0.239, "RPBE": -0.235}, {"member": "Nb on a site of Mo", "r2SCAN": -0.089, "PBEsol": -0.088, "RPBE": -0.085}, {"member": "Ru on a site of Mo", "r2SCAN": 0.172, "PBEsol": 0.158, "RPBE": 0.144}, {"member": "Pd on a site of Mo", "r2SCAN": -0.079, "PBEsol": -0.049, "RPBE": -0.059}, {"member": "Hf on a site of Mo", "r2SCAN": -0.239, "PBEsol": -0.218, "RPBE": -0.216}, {"member": "Ta on a site of Mo", "r2SCAN": -0.065, "PBEsol": -0.066, "RPBE": -0.065}, {"member": "W on a site of Mo", "r2SCAN": 0.035, "PBEsol": 0.031, "RPBE": 0.032}, {"member": "Pt on a site of Mo", "r2SCAN": -0.113, "PBEsol": -0.072, "RPBE": -0.089}], "agreement": {"margin": 0.01, "all methods": {"on_each_member's_sign": {"agree": 19, "disagree": 1, "too_close_to_tell": 3}, "on_each_pair's_order": {"agree": 233, "disagree": 7, "too_close_to_tell": 13}}, "PBEsol against r2SCAN": {"on_each_member's_sign": {"agree": 19, "disagree": 1, "too_close_to_tell": 3}, "on_each_pair's_order": {"agree": 235, "disagree": 6, "too_close_to_tell": 12}, "mean_difference": 0.0268, "mean_absolute_difference_as_percent_of_the_mean_size": 17.6, "mean_absolute_difference_in_changes_between_members_as_percent_of_their_mean_size": 14.9}, "RPBE against r2SCAN": {"on_each_member's_sign": {"agree": 21, "disagree": 0, "too_close_to_tell": 2}, "on_each_pair's_order": {"agree": 237, "disagree": 2, "too_close_to_tell": 14}, "mean_difference": 0.0202, "mean_absolute_difference_as_percent_of_the_mean_size": 14.1, "mean_absolute_difference_in_changes_between_members_as_percent_of_their_mean_size": 12.4}}}]}